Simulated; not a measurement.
{"film": "amorphous In–Sn–Zn oxide (In:Sn:Zn = 4:1:1)", "defect": "one H in an oxygen vacancy", "series": "Single H atoms in oxygen vacancies in amorphous In–Sn–Zn oxide (In:Sn:Zn = 4:1:1), from site to site", "method": "Plane-wave PAW DFT in our DFT code, at the one k-point (¼, ¼, ¼) and at the film's own fixed lattice. r²SCAN found the structures, with the middle of a smooth cutoff at 330 eV in the searches and then at 540 eV. HSE06, DD-PBE0 and HISS are single points at those structures, at 510 eV. DD-PBE0 has 1/ε∞ = 0.248 of exact exchange, by the film's calculated ε∞, and HISS is a double range-separated hybrid. An even number of electrons was relaxed without spin, and then tested for a lower magnetic state in r²SCAN, but in the hybrids only at saddles with a narrow gap. \"HSE06, relaxed\" is no single point, but has each structure converged again in HSE06. At each charge DFT relaxed starting structures about the site, and for a full shell that stayed there a learned potential proposed more. The lowest form at the site was taken, which needn't be the lowest in the cell. Where hops were searched, it then settled, step by step, into any lower minimum that it reaches with its electrons kept, either over less than 0.2 eV or, if that minimum is no hop away, by a way no higher than its lowest hop. Values are for the settled form unless they say otherwise. Only forms with the H on metal were searched, and a hydroxyl beside trapped electrons may lie lower, as one did by 1.1 eV in r²SCAN in a cell of amorphous SnO₂. Further electrons count as the defect's if a metal within 4.2 Å of the H has a good share of them, so their trap may be a new bond beside it. Some starts at −1 moved metals, an O or the H by 1 to 3 Å to make room for one, and how fast such a form arises is unknown. The learned potential followed up only the first round of those starts, and only where that gave a new or lower form. A hop moves an O or H by over 1.5 Å to another site, or changes what an H is bonded to. It keeps any trapped electrons at every minimum and saddle on its way, and in r²SCAN has a barrier back of at least 0.15 eV. Its barrier is r²SCAN's highest saddle over the start, with no zero-point energy or correction for images. Where it has several, those within 0.1 eV of that one were tested too, and some lower ones, as where its prefactor is large. Its rate adds the waiting time over any of them that lengthens the wait by a quarter or more in some method. An untested one may still be the slowest. A rate is along that one way, and counts no time in any minimum but the start. A hop's end may fall further. A single hop may be undone, so these aren't the activation energies of diffusion. Climbing-image nudged elastic bands (NEBs) ran towards the likeliest neighbouring minima. A saddle was sought at each hump, and any that converged was relaxed down both sides, until saddles, or NEBs with no hump, joined the two ends, or a few rounds had run. The lowest hops found are given, with each sort of end in turn. Rates are from harmonic transition-state theory with quantum modes and no thermal expansion, times Skodje and Truhlar's tunnelling factor for a parabolic barrier. A prefactor is one saddle's rate divided by exp(−barrier/kT), so it includes the zero-point energy, which the barrier leaves out. Every method's rate has r²SCAN's prefactor, in which any other mode within 15 cm⁻¹ of zero counts as 15. The modes are the whole cell's, at the lower cutoff. Structures and charges are r²SCAN's. A metal counts as bonded to O and to H within 2.65 and 2.45 Å for In, 2.6 and 2.35 Å for Sn and 2.5 and 2.25 Å for Zn. A bond to O is broken or made if it passes that by 0.15 Å on both sides. Coordinates are in Å from the O, the vacant site, the H or the middle of two H.", "film's_making": "The film is modelled by 6 cubic and periodic cells of 150 atoms, with no surface and no hydrogen of their own. They're fully oxidised (In at +3, Sn at +4, Zn at +2), so no cation dopes them, and they have no carriers. A learned potential cooled each from a melt, at 30 K/ps from 1,900 to 700 K, at no pressure. Its cations began mixed at random, and cells so small can't show whether they would separate. r²SCAN relaxed the cells to zero pressure, though a cube keeps a shear stress, mostly of 1 to 2 GPa, and aged them: it put a vacancy (neutral, and +2) or a proton at each O, or a hydride beside each metal atom, relaxed, undid that and relaxed again, and kept forms that were over 0.04 eV lower with no O–O or metal–metal bond. A wider search can still find lower ones. A sputtered or ALD film isn't made so, and its structure may differ.", "known_errors": "A random sample of defects was repeated, across some tens of amorphous oxides of In or Sn with various other cations. At the same structures, 55 r²SCAN barriers differed in VASP by 0.04 eV (root mean square; 5% of their mean). Against the RPA at the same structures, 227 barriers differed by 14% of their mean in r²SCAN, 8% in HSE06, 7% in DD-PBE0 and 18% in HISS (root mean squares). On average r²SCAN's were 7% lower, and HISS's 7% higher. The following tests are of the same methods in amorphous In–Ga–Zn oxides, and not in this film. At 34 sites r²SCAN's search was repeated with twice the effort and another seed. Of their 50 lowest barriers, 37 stayed within 0.05 eV. The rest moved by a median of 24%, and three several-fold, mostly as the defect began in another form. At the full cutoff and with opposite finite differences, 12 hops' r²SCAN prefactors moved by 0.08 of a decade (root mean square; 20%), but the harmonic approximation itself wasn't tested. Converged again in cells eight times as large, in r²SCAN at the lower cutoff, 61 barriers moved by 0.10 eV (root mean square; 12% of their mean), and most where the defect rearranges the film widely. Nine more had saddles whose filled level lay over r²SCAN's conduction edge or within 0.3 eV of it, and at least four of those ionised. Even with their electrons kept at the defect, the nine fell by 25% on average (17% in HSE06 at those structures), and two by over 75%.", "lab_check": "Nothing that this method gives for defects in this film has been checked against measurements. Against six measured amorphous oxides with Sn or Mg, HSE06's gaps were on average 31% too narrow, and HISS's and DD-PBE0's 12 and 15% off (root mean squares). What follows is of the same method in oxides of In, Ga and Zn alone. We found no measured barrier or rate that is known to be this defect's, so these values are unchecked. Models of films' anneals and transistors' drift that were built on like calculations have missed their tests against measurements.", "cell": {"atoms": "In40 Sn10 Zn10 O90", "side_Å": 12.44, "film's_density_g/cm³": 6.72}, "site": "cell 4, site 140 (In3Sn), an O that was chosen at random, apart from its cell's others", "charges": [{"charge": "+1", "start": {"vacant_O_site_in_the_perfect_film": {"its_metals_(and_how_many_O_each_has)": "Sn at 2.04 Å (5 O), In at 2.17 Å (6 O), In at 2.18 Å (6 O), In at 2.53 Å (7 O)", "Bader_charge_e": -1.3, "electron's_potential_energy_over_the_mean_at_O_eV": -0.07}, "hydrogen_is": "H on metal", "hydrogen": [{"nearest_O_Å": 2.282, "its_metals": "In at 1.91 Å (5 O), Sn at 1.96 Å (5 O)", "Bader_charge_e": -0.46}]}, "search": "36 relaxations at neighbouring places, 16 NEBs and 21 saddles", "ionising": "It can give electrons to the conduction band, as it becomes a hydroxyl. In r²SCAN the lowest such way found has its top 0.87 eV over the start. That is only an upper bound, and has no rate, since the band lies well over its true edge at this k-point.", "hops": [{"hop": "from H on metal to a hydroxyl", "saddles_on_the_way": 1, "H_moves_Å": [1.8], "film's_change": {"furthest_move": "O by 0.68 Å", "move_over_0.5_Å": "1 O", "bonds_broken": "1 Sn–O"}, "saddle": {"its_unstable_mode_moves_most": "H", "hydrogen": [{"nearest_O_Å": 1.673, "its_metals": "Sn at 1.73 Å (4 O)", "Bader_charge_e": -0.17}], "atoms_within_3.5_Å_of_the_moving_H_xyz": "H 0.00 0.00 0.00; O -1.32 0.23 1.00; Sn 0.82 0.22 -1.51; Zn -2.20 -0.51 -0.66; In -0.68 2.21 1.08; O -0.09 2.34 -1.21; O -1.39 -2.24 -0.24; In -1.04 -1.66 1.87; O 1.57 -1.67 -1.57; O -2.08 0.56 -2.32; O 2.45 1.37 -1.49; In 2.08 -1.07 2.18; Zn 0.45 -3.12 -0.53; O 0.96 -2.70 1.46; O 1.44 2.74 0.87; O 3.34 -0.70 0.58", "imaginary_wavenumber_cm⁻¹": 201}, "end": {"hydrogen_is": "a hydroxyl", "hydrogen": [{"nearest_O_Å": 0.993, "next_O_Å": 2.55, "between_those_O_Å": 2.77, "nearest_O's_metals": "In at 2.17 Å (6 O), In at 2.19 Å (6 O), Zn at 2.31 Å (4 O)", "Bader_charge_e": 0.46}], "trapped_electrons": {"of_the_highest_filled_level": "Sn with 3 O has 21% (and gains 0.90 e)"}}, "end_over_the_start_eV": {"r²SCAN": -0.41, "HSE06": -0.53, "DD-PBE0": -0.52, "HISS": -0.46, "HSE06, relaxed": -0.56}, "barrier_eV": {"r²SCAN": 0.31, "HSE06": 0.28, "DD-PBE0": 0.29, "HISS": 0.31, "HSE06, relaxed": 0.27}, "barrier's_range_across_methods": {"eV": 0.04, "percent_of_their_mean": 13}, "zero-point_change_eV": -0.03, "rates": {"100 °C": {"prefactor_THz": 19.0, "log10_of_the_rate_per_second": {"r²SCAN": 9.1, "HSE06": 9.5, "DD-PBE0": 9.4, "HISS": 9.1, "HSE06, relaxed": 9.6}, "range_in_decades": 0.5, "H's_rate_over_D's": 1.2}, "250 °C": {"prefactor_THz": 18.0, "log10_of_the_rate_per_second": {"r²SCAN": 10.2, "HSE06": 10.5, "DD-PBE0": 10.5, "HISS": 10.3, "HSE06, relaxed": 10.6}, "range_in_decades": 0.4, "H's_rate_over_D's": 1.1}, "400 °C": {"prefactor_THz": 17.0, "log10_of_the_rate_per_second": {"r²SCAN": 10.9, "HSE06": 11.1, "DD-PBE0": 11.1, "HISS": 10.9, "HSE06, relaxed": 11.2}, "range_in_decades": 0.3, "H's_rate_over_D's": 1.1}}, "notes": ["At the end, in r²SCAN, the highest filled level lies over the conduction edge or within 0.3 eV of it, so in a larger cell the band may take its electrons."]}]}], "note_on_the_runs": "A run of rough relaxations has up to four, with the time of all and the steps of the longest.", "run_times": ["rough r²SCAN relaxations of a search, in our DFT code, 9 runs (150 atoms): 430 to 986 s each on 4 vCPUs (AMD EPYC, AMD EPYC 9755, Intel Xeon).", "rough r²SCAN bands, with their saddles and descents, in our DFT code, 16 runs (150 atoms): 383 to 3,624 s each on 4 vCPUs (AMD EPYC, AMD EPYC 9755, Intel Xeon).", "r²SCAN saddle search and single point, in our DFT code, 2 runs (150 atoms): 192 to 684 s each on 8 vCPUs (AMD EPYC, AMD EPYC 9755).", "single points in HSE06, DD-PBE0, HISS, with the search for lower states, in our DFT code, 2 runs (150 atoms): 37 to 38 s each on one H100.", "HSE06 saddle search and single point, in our DFT code (150 atoms): 29 s on one H100.", "r²SCAN relaxation and single point, in our DFT code (150 atoms): 188 s on 8 vCPUs (AMD EPYC 9755).", "HSE06 relaxation and single point, in our DFT code (150 atoms): 22 s on one H100.", "the whole cell's rough r²SCAN force constants, by finite differences, in our DFT code, 2 runs (150 atoms): 139 to 147 s each on one H100."]}